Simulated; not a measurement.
{"series": "Wet etching of SiH₃–SiH₃ by F⁻", "what_changes": "the number of explicit waters", "about": "These values are gathered from the members' own records, and the series may have further members that aren't given here. A pair of members is compared in the methods that have both. The methods disagree on it if two put it in opposite orders, each by more than any stated margin, and it's otherwise too close to tell if one is within that margin. Signs are counted likewise. A percentage is null where the mean size is within the margin. Agreement between methods doesn't show that they're right.", "quantities": [{"quantity": "the free-energy barrier at 25 °C, in kJ/mol, as the largest rise from the separate reactants, their complex or an intermediate", "methods_and_checks": ["Each cluster is a free molecule, whose name gives the bond that breaks after a dash, or as atoms 1 and 2 of its SMILES, and one step's rate isn't a film's etch rate. The functionals' values are def2-TZVPD single points by PySCF 2.15.1, in SMD water unless another continuum is named, on B3LYP-D4's structures, which a learned potential proposed, and with B3LYP-D4's vibrations. Any CCSD(T) is Psi4 1.11's DLPNO, with MP2's correction to the basis limit and ωB97M-V's solvation. The separate reactants are the cluster alone, and the etchant with its waters, each at 1 mol/L but for water, which is pure. Every method's barrier is along the path whose top is the lowest found by ωB97M-V, though it may start from a minimum beside that path, and every method's highest free energy is on that same path, which needn't be the lowest by the other methods. These calculations missed their check against measurements. ωB97M-V's barriers are 13 kJ/mol (17%) off on average for molecules in water, and order 49 of 53 clearly different pairs rightly, but its differences are about as far off as the measured ones are large. Against films' etch rates it's 27 kJ/mol (30%) off for Si, Ge and their compounds, and 44 (54%) too low for metals' oxides. It orders only 24 of 35 clear pairs of films rightly, and wrongly makes nitride faster than silica in dilute HF, and Ge slower than Si in H₂O₂.", {"for": ["no further water molecules", "1 further water molecule"], "about": "The continuum alone hydrates a small ion too weakly, so with few waters the separate reactants lie too high, by tens of kJ/mol where there are none, and the levels above them are too low. The barrier can still be much higher, with so little water to carry a proton or hydrate the group that leaves."}], "members": [{"member": "no further water molecules", "note": "Associative. Its record lists a doubt.", "ωB97M-V": 32.9, "PBE0-D3(BJ)": 45.5, "r²SCAN-D4": 42.3, "LC-ωPBE-D3(BJ)": 50.9, "CCSD(T)": 32.7, "ωB97M-V in C-PCM": 35.9}, {"member": "1 further water molecule", "note": "Associative. Its record lists a doubt.", "ωB97M-V": 45.3, "PBE0-D3(BJ)": 58.1, "r²SCAN-D4": 52.3, "LC-ωPBE-D3(BJ)": 72.3, "CCSD(T)": 49.7, "ωB97M-V in C-PCM": 43.2}, {"member": "2 further water molecules", "note": "Associative. Its record lists a doubt.", "ωB97M-V": 71.1, "PBE0-D3(BJ)": 83.6, "r²SCAN-D4": 79.5, "LC-ωPBE-D3(BJ)": 97.7, "CCSD(T)": 75.7, "ωB97M-V in C-PCM": 68.0}, {"member": "3 further water molecules", "note": "Associative.", "ωB97M-V": 86.0, "PBE0-D3(BJ)": 96.1, "r²SCAN-D4": 93.9, "LC-ωPBE-D3(BJ)": 111.0, "CCSD(T)": 98.0, "ωB97M-V in C-PCM": 81.3}, {"member": "4 further water molecules", "note": "Associative. Its record lists a doubt.", "ωB97M-V": 99.5, "PBE0-D3(BJ)": 108.0, "r²SCAN-D4": 105.0, "LC-ωPBE-D3(BJ)": 123.5, "CCSD(T)": 108.4, "ωB97M-V in C-PCM": 93.9}, {"member": "6 further water molecules", "note": "Associative. Its record lists a doubt.", "ωB97M-V": 99.4, "PBE0-D3(BJ)": 106.9, "r²SCAN-D4": 106.4, "LC-ωPBE-D3(BJ)": 124.8, "CCSD(T)": 109.7, "ωB97M-V in C-PCM": 89.8}], "agreement": {"margin": 4.0, "all methods": {"on_each_member's_sign": {"agree": 6, "disagree": 0}, "on_each_pair's_order": {"agree": 14, "disagree": 0, "too_close_to_tell": 1}}, "PBE0-D3(BJ) against ωB97M-V": {"on_each_member's_sign": {"agree": 6, "disagree": 0}, "on_each_pair's_order": {"agree": 14, "disagree": 0, "too_close_to_tell": 1}, "mean_difference": 10.7, "mean_absolute_difference_as_percent_of_the_mean_size": 14.7, "mean_absolute_difference_in_changes_between_members_as_percent_of_their_mean_size": 8.1}, "r²SCAN-D4 against ωB97M-V": {"on_each_member's_sign": {"agree": 6, "disagree": 0}, "on_each_pair's_order": {"agree": 14, "disagree": 0, "too_close_to_tell": 1}, "mean_difference": 7.53, "mean_absolute_difference_as_percent_of_the_mean_size": 10.4, "mean_absolute_difference_in_changes_between_members_as_percent_of_their_mean_size": 4.8}, "LC-ωPBE-D3(BJ) against ωB97M-V": {"on_each_member's_sign": {"agree": 6, "disagree": 0}, "on_each_pair's_order": {"agree": 14, "disagree": 0, "too_close_to_tell": 1}, "mean_difference": 24.3, "mean_absolute_difference_as_percent_of_the_mean_size": 33.6, "mean_absolute_difference_in_changes_between_members_as_percent_of_their_mean_size": 10.4}, "CCSD(T) against ωB97M-V": {"on_each_member's_sign": {"agree": 6, "disagree": 0}, "on_each_pair's_order": {"agree": 14, "disagree": 0, "too_close_to_tell": 1}, "mean_difference": 6.67, "mean_absolute_difference_as_percent_of_the_mean_size": 9.3, "mean_absolute_difference_in_changes_between_members_as_percent_of_their_mean_size": 16.3}, "ωB97M-V in C-PCM against ωB97M-V": {"on_each_member's_sign": {"agree": 6, "disagree": 0}, "on_each_pair's_order": {"agree": 14, "disagree": 0, "too_close_to_tell": 1}, "mean_difference": -3.68, "mean_absolute_difference_as_percent_of_the_mean_size": 6.5, "mean_absolute_difference_in_changes_between_members_as_percent_of_their_mean_size": 14.7}}}, {"quantity": "the path's highest free energy above the separate reactants at 25 °C, in kJ/mol", "methods_and_checks": ["Each cluster is a free molecule, whose name gives the bond that breaks after a dash, or as atoms 1 and 2 of its SMILES, and one step's rate isn't a film's etch rate. The functionals' values are def2-TZVPD single points by PySCF 2.15.1, in SMD water unless another continuum is named, on B3LYP-D4's structures, which a learned potential proposed, and with B3LYP-D4's vibrations. Any CCSD(T) is Psi4 1.11's DLPNO, with MP2's correction to the basis limit and ωB97M-V's solvation. The separate reactants are the cluster alone, and the etchant with its waters, each at 1 mol/L but for water, which is pure. Every method's barrier is along the path whose top is the lowest found by ωB97M-V, though it may start from a minimum beside that path, and every method's highest free energy is on that same path, which needn't be the lowest by the other methods. These calculations missed their check against measurements. ωB97M-V's barriers are 13 kJ/mol (17%) off on average for molecules in water, and order 49 of 53 clearly different pairs rightly, but its differences are about as far off as the measured ones are large. Against films' etch rates it's 27 kJ/mol (30%) off for Si, Ge and their compounds, and 44 (54%) too low for metals' oxides. It orders only 24 of 35 clear pairs of films rightly, and wrongly makes nitride faster than silica in dilute HF, and Ge slower than Si in H₂O₂.", {"for": ["no further water molecules", "1 further water molecule"], "about": "The continuum alone hydrates a small ion too weakly, so with few waters the separate reactants lie too high, by tens of kJ/mol where there are none, and the levels above them are too low. The barrier can still be much higher, with so little water to carry a proton or hydrate the group that leaves."}], "members": [{"member": "no further water molecules", "ωB97M-V": 18.6, "PBE0-D3(BJ)": 20.1, "r²SCAN-D4": 16.6, "LC-ωPBE-D3(BJ)": 36.4, "CCSD(T)": 19.3, "ωB97M-V in C-PCM": 19.3}, {"member": "1 further water molecule", "ωB97M-V": 45.3, "PBE0-D3(BJ)": 58.1, "r²SCAN-D4": 52.3, "LC-ωPBE-D3(BJ)": 72.3, "CCSD(T)": 49.7, "ωB97M-V in C-PCM": 43.2}, {"member": "2 further water molecules", "ωB97M-V": 71.1, "PBE0-D3(BJ)": 83.6, "r²SCAN-D4": 79.5, "LC-ωPBE-D3(BJ)": 97.7, "CCSD(T)": 75.7, "ωB97M-V in C-PCM": 68.0}, {"member": "3 further water molecules", "ωB97M-V": 86.0, "PBE0-D3(BJ)": 96.1, "r²SCAN-D4": 93.9, "LC-ωPBE-D3(BJ)": 111.0, "CCSD(T)": 98.0, "ωB97M-V in C-PCM": 81.3}, {"member": "4 further water molecules", "ωB97M-V": 99.5, "PBE0-D3(BJ)": 108.0, "r²SCAN-D4": 105.0, "LC-ωPBE-D3(BJ)": 123.5, "CCSD(T)": 108.4, "ωB97M-V in C-PCM": 93.9}, {"member": "6 further water molecules", "ωB97M-V": 99.4, "PBE0-D3(BJ)": 106.9, "r²SCAN-D4": 106.4, "LC-ωPBE-D3(BJ)": 124.8, "CCSD(T)": 109.7, "ωB97M-V in C-PCM": 89.8}], "agreement": {"margin": 4.0, "all methods": {"on_each_member's_sign": {"agree": 6, "disagree": 0}, "on_each_pair's_order": {"agree": 14, "disagree": 0, "too_close_to_tell": 1}}, "PBE0-D3(BJ) against ωB97M-V": {"on_each_member's_sign": {"agree": 6, "disagree": 0}, "on_each_pair's_order": {"agree": 14, "disagree": 0, "too_close_to_tell": 1}, "mean_difference": 8.82, "mean_absolute_difference_as_percent_of_the_mean_size": 12.6, "mean_absolute_difference_in_changes_between_members_as_percent_of_their_mean_size": 12.6}, "r²SCAN-D4 against ωB97M-V": {"on_each_member's_sign": {"agree": 6, "disagree": 0}, "on_each_pair's_order": {"agree": 14, "disagree": 0, "too_close_to_tell": 1}, "mean_difference": 5.63, "mean_absolute_difference_as_percent_of_the_mean_size": 9.0, "mean_absolute_difference_in_changes_between_members_as_percent_of_their_mean_size": 10.2}, "LC-ωPBE-D3(BJ) against ωB97M-V": {"on_each_member's_sign": {"agree": 6, "disagree": 0}, "on_each_pair's_order": {"agree": 14, "disagree": 0, "too_close_to_tell": 1}, "mean_difference": 24.3, "mean_absolute_difference_as_percent_of_the_mean_size": 34.7, "mean_absolute_difference_in_changes_between_members_as_percent_of_their_mean_size": 9.3}, "CCSD(T) against ωB97M-V": {"on_each_member's_sign": {"agree": 6, "disagree": 0}, "on_each_pair's_order": {"agree": 14, "disagree": 0, "too_close_to_tell": 1}, "mean_difference": 6.82, "mean_absolute_difference_as_percent_of_the_mean_size": 9.7, "mean_absolute_difference_in_changes_between_members_as_percent_of_their_mean_size": 13.5}, "ωB97M-V in C-PCM against ωB97M-V": {"on_each_member's_sign": {"agree": 6, "disagree": 0}, "on_each_pair's_order": {"agree": 14, "disagree": 0, "too_close_to_tell": 1}, "mean_difference": -4.07, "mean_absolute_difference_as_percent_of_the_mean_size": 6.1, "mean_absolute_difference_in_changes_between_members_as_percent_of_their_mean_size": 10.9}}}]}